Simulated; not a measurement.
{"material": "R-3m RbPrSe₂(10-11) on Pna2₁ MgGeN₂(100)", "family": "junctions of semiconductors and insulators", "design": {"substrate": "MgGeN2", "film": "RbPrSe2", "fit": 1}, "method": "One abrupt interface between two stoichiometric slabs in vacuum, at 0 K, with the film strained to the substrate. Indices are on the axes of each space group's standard setting. Each crystal was relaxed beforehand in r²SCAN+rVV10 in VASP. The learned potential PET-MAD ranked its faces and endings, and with D3 chose the arrangement, and but for magnetic metals and some other magnets set the film's thinning and inner displacements and each slab's far face, which DFT holds as they are. r²SCAN+rVV10 in our DFT code (PAW, 480 eV, dipole correction) relaxed up to 6 Å on each side of the interface, and the same atoms of each slab alone, for up to three pairs of endings. The values are those of the pair with the highest work of separation less the cost of its two cuts, which is the potential's less what the bare slabs gain in DFT. Band edges are those of the unstrained bulk crystals in HSE06, plus any spin–orbit shift from r²SCAN in VASP, lined up by the atoms' potentials in each slab's middle, and followed to the interface along any field there.", "check_against_measurements": {"summary": "The valence offsets were compared with published measurements on 103 pairs, whatever face was measured, and the conduction offsets on 40, many of them derived from measured gaps. They were 0.91 and 0.93 eV off (root mean square). Half of the valence offsets were within 0.38 eV, but 19 missed by over 1 eV, and the worst by 3.9 eV. Sorted afterwards, those with a face that is said to be made neutral by a partly filled plane, or with a warning of a field, did no better than predicting no change, and those with a gap of over 6 eV were about 1.2 eV off. The work and the dipole are unchecked. About a fifth of the library was added after this comparison: most of its magnets, ordered alloys and semimetals, every crystal of over 24 atoms, and those with Pr, Nd or a noble gas.", "properties": {"valence offset": {"bar": "missed, with a mean error in a change of 0.92 eV, against a bar of 0.35 and 1.76 for predicting no change", "least_change_taken_as_resolved": "0.95 eV"}, "conduction offset": {"bar": "missed, with a mean error in a change of 0.70 eV, against a bar of 0.35 and 1.42 for predicting no change", "least_change_taken_as_resolved": "0.95 eV"}}}, "warnings": ["The 4f electrons of Pr are held in the core, as for a trivalent atom, by pslibrary's PAW files with an added f projector that was set by agreement with VASP.", "In real RbPrSe₂, 4f levels can lie inside this gap, which may then be narrower, and neither code has them.", "Nothing tests how far the two crystals would react in time, or whether this interface could be grown. Other faces, endings or oxygen contents can give very different values."], "caution": "Some of these results are doubtful; see the notes after them.", "substrate": {"formula": "MgGeN2", "space_group": "Pna2_1", "lattice_lengths_A": [5.491, 6.593, 5.162], "face": "(100)", "cells_in_the_ending": 1, "outer_planes_before_relaxing": "MgGeN₂, MgGeN₂ at 1.0 Å, MgGeN₂ at 2.9 Å", "on_the_relaxed_bare_face": "each element's outermost atom lies at a depth of 0.0 Å for N, 0.1 Å for Mg and 0.5 Å for Ge", "hse06_gap_eV": 4.17, "r2scan_rvv10_gap_without_spin_orbit_coupling_eV": 3.33, "spin_orbit_coupling_included": true, "bare_ionisation_energy_eV": 6.41, "bare_electron_affinity_eV": 2.24}, "film": {"formula": "RbPrSe2", "space_group": "R-3m", "lattice_lengths_A": [4.378, 4.378, 23.768], "face": "(10-11)", "cells_in_the_ending": 2, "outer_planes_before_relaxing": "Rb, Se₂ at 0.9 Å, Pr₂ at 1.9 Å, Se₂ at 2.9 Å", "on_the_relaxed_bare_face": "each element's outermost atom lies at a depth of 0.0 Å for Rb, 0.9 Å for Se and 2.1 Å for Pr", "note": "The lattice lengths are the unstrained crystal's, and the bare levels the strained film's.", "hse06_gap_eV": 2.51, "r2scan_rvv10_gap_without_spin_orbit_coupling_eV": 2.19, "spin_orbit_coupling_included": true, "bare_ionisation_energy_eV": 4.58, "bare_electron_affinity_eV": 2.07}, "fit": "2 cells of RbPrSe₂(10-11) on 2 of MgGeN₂(100), with [01-1-1] along [01-1], in 68.1 Å² and 152 atoms; the film is strained by +1.4% and −4.4% in the plane and +0.8% along its normal", "values": {"valence_offset_eV": 1.26, "conduction_offset_eV": -0.39, "work_of_separation_J_per_m2": 0.7, "shortest_distance_across_A": 2.46, "interface_dipole_eV": -0.57, "alignment": "straddling (type I), with the lower conduction edge in RbPrSe₂ and the higher valence edge in RbPrSe₂"}, "standard_errors": {}, "definitions": {"valence_offset_eV": "The film's valence edge less the substrate's.", "conduction_offset_eV": "The film's conduction edge less the substrate's.", "work_of_separation_J_per_m2": "The energy to part the interface into two relaxed slabs, with the film still strained.", "shortest_distance_across_A": "The shortest distance between an atom of the substrate and one of the film.", "interface_dipole_eV": "How far joining raises the film's levels against the substrate's, from where a common vacuum level puts them."}, "search": ["the learned potential PET-MAD, with D3's dispersion, relaxed 32 placings, and has a work of separation of 0.83 J/m² for this one", "MgGeN₂ ends, before relaxing and in one cell of its face, in MgGeN₂, MgGeN₂ at 1.0 Å, MgGeN₂ at 2.9 Å", "RbPrSe₂(10-11) is made neutral by a partly filled outer plane, and ends, before relaxing and in 2 cells of its face, in Rb, Se₂ at 0.9 Å, Pr₂ at 1.9 Å, Se₂ at 2.9 Å", "the potential has no spin, and was given La in place of Pr"], "other_endings": [], "bonding": "shortest distance across 2.46 Å (Pr–N, the film's atom first); contacts within 1.17 times their covalent radii and 0.7 Å of both atoms' shortest: Pr–N 2.9 per nm² at 2.46–3.11 Å, Se–Ge 1.5 per nm² at 2.47 Å, Se–Mg 1.5 per nm² at 2.54 Å, Rb–N 2.9 per nm² at 2.83–2.84 Å, Rb–Mg 1.5 per nm² at 3.11 Å, Pr–Ge 1.5 per nm² at 3.70 Å", "structure": {"cell_A": [[5.162, 6.593, 0.0], [-5.162, 6.593, 0.0], [0.0, 0.0, 51.2]], "symbols": "N Mg Ge N N Ge Mg N N Mg Ge N N Ge Mg N N Mg Ge N N Ge Mg N N Mg Ge N N Ge Mg N N Mg Ge N N Ge Mg N N Mg Ge N N Ge Mg N N Mg Ge N N Ge Mg N N Mg Ge N N Ge Mg N N Mg Ge N N Ge Mg N N Mg Ge N N Ge Mg N N Mg Ge N N Ge Mg N N Mg Ge N N Ge Mg N N Mg Ge N N Ge Mg N N Mg Ge N N Ge Mg N Rb Se Se Pr Pr Se Se Rb Rb Se Se Pr Pr Se Se Rb Rb Se Se Pr Pr Se Se Rb Rb Se Se Pr Pr Se Se Rb Rb Se Se Pr Pr Se Se Rb", "substrate_atoms": 112, "positions_from_the_learned_potential_A": [[0.49, 5.69, 6.77], [2.48, 5.78, 6.86], [-2.74, 9.12, 7.29], [0.69, 2.59, 7.06], [-1.87, 10.63, 7.62], [0.02, 10.82, 7.65], [-0.0, 7.37, 7.71], [-2.08, 7.53, 7.85], [0.47, 4.23, 9.52], [2.58, 4.14, 9.65], [-2.63, 7.4, 9.69], [-4.48, 7.29, 9.73], [3.28, 5.89, 10.4], [-0.02, 12.34, 10.46], [-0.0, 9.07, 10.51], [-2.1, 8.94, 10.6], [0.49, 5.65, 12.26], [2.58, 5.78, 12.34], [-2.62, 9.06, 12.4], [0.68, 2.59, 12.48], [-1.9, 10.6, 13.14], [-0.04, 10.72, 13.21], [-0.0, 7.41, 13.27], [-2.09, 7.54, 13.36], [0.49, 4.24, 15.0], [2.58, 4.11, 15.08], [-2.62, 7.42, 15.15], [-4.48, 7.3, 15.22], [3.26, 5.89, 15.88], [-0.04, 12.36, 15.96], [-0.0, 9.08, 16.02], [-2.09, 8.94, 16.1], [0.49, 5.65, 17.75], [2.58, 5.78, 17.83], [-2.62, 9.06, 17.89], [0.68, 2.59, 17.97], [-1.9, 10.6, 18.63], [-0.04, 10.72, 18.7], [-0.0, 7.41, 18.76], [-2.09, 7.54, 18.85], [0.48, 4.25, 20.49], [2.58, 4.12, 20.58], [-2.61, 7.44, 20.64], [-4.47, 7.31, 20.73], [3.25, 5.89, 21.44], [-0.07, 12.37, 21.41], [0.03, 9.02, 21.44], [-2.07, 8.97, 21.59], [0.43, 5.74, 23.27], [2.57, 5.83, 23.49], [-2.69, 9.01, 23.38], [0.64, 2.69, 23.4], [-1.84, 10.52, 24.21], [-0.1, 10.58, 23.82], [-0.42, 7.41, 24.27], [-2.53, 7.43, 24.19], [0.49, 12.28, 6.77], [-2.68, 5.78, 6.86], [2.42, 9.12, 7.29], [0.69, 9.18, 7.06], [-1.87, 4.04, 7.62], [0.02, 4.23, 7.65], [-0.0, 0.78, 7.71], [3.08, 7.53, 7.85], [0.47, 10.82, 9.52], [-2.58, 4.14, 9.65], [2.53, 7.4, 9.69], [0.69, 7.29, 9.73], [-1.88, 5.89, 10.4], [-0.02, 5.75, 10.46], [-0.0, 2.48, 10.51], [3.06, 8.94, 10.6], [0.49, 12.24, 12.26], [-2.58, 5.78, 12.34], [2.54, 9.06, 12.4], [0.68, 9.18, 12.48], [-1.9, 4.0, 13.14], [-0.04, 4.13, 13.21], [-0.0, 0.81, 13.27], [3.07, 7.54, 13.36], [0.49, 10.84, 15.0], [-2.58, 4.11, 15.08], [2.54, 7.42, 15.15], [0.68, 7.3, 15.22], [-1.9, 5.89, 15.88], [-0.04, 5.76, 15.96], [-0.0, 2.48, 16.02], [3.07, 8.94, 16.1], [0.49, 12.24, 17.75], [-2.58, 5.78, 17.83], [2.54, 9.06, 17.89], [0.68, 9.18, 17.97], [-1.9, 4.0, 18.63], [-0.04, 4.13, 18.7], [-0.0, 0.81, 18.76], [3.07, 7.54, 18.85], [0.48, 10.84, 20.5], [-2.58, 4.09, 20.56], [2.55, 7.41, 20.65], [0.7, 7.27, 20.68], [-1.89, 5.88, 21.3], [-0.04, 5.77, 21.44], [-0.04, 2.51, 21.48], [3.03, 8.93, 21.61], [0.48, 12.16, 23.22], [-2.61, 5.7, 23.19], [2.65, 8.98, 23.47], [0.73, 9.04, 23.49], [-1.9, 4.01, 24.1], [-0.08, 4.17, 24.15], [0.21, 0.84, 24.2], [3.22, 7.54, 24.49], [-0.67, 7.97, 44.43], [-3.81, 8.17, 43.47], [-1.32, 4.87, 43.53], [-1.2, 2.25, 42.36], [-3.83, 5.54, 42.31], [1.06, 9.23, 41.53], [3.67, 6.0, 41.47], [-2.27, 9.39, 40.66], [0.35, 6.03, 40.69], [-0.43, 2.87, 39.6], [-2.99, 6.16, 39.6], [1.92, 9.91, 38.66], [4.5, 6.61, 38.66], [-0.83, 10.43, 37.64], [1.75, 7.13, 37.64], [1.04, 3.95, 36.77], [-1.54, 7.25, 36.77], [-2.25, 4.07, 35.9], [0.33, 0.77, 35.9], [0.15, 11.19, 34.88], [2.73, 7.89, 34.88], [2.56, 5.12, 33.86], [-0.02, 8.41, 33.86], [-0.73, 5.23, 33.0], [-3.32, 8.53, 33.0], [-4.02, 5.35, 32.13], [-1.44, 2.05, 32.13], [3.54, 5.87, 31.03], [0.94, 9.12, 31.01], [0.87, 6.35, 30.1], [-1.88, 9.69, 30.0], [-2.4, 6.47, 29.49], [-0.03, 3.14, 29.26], [4.67, 6.43, 28.06], [1.92, 9.93, 28.43], [2.31, 7.59, 26.74], [-1.46, 10.37, 27.14], [-0.53, 7.76, 26.8], [0.88, 4.54, 26.38], [-2.72, 5.56, 26.32]], "relaxed_positions_A": [[0.49, 5.69, 6.77], [2.48, 5.78, 6.86], [-2.74, 9.12, 7.29], [0.69, 2.59, 7.06], [-1.87, 10.63, 7.62], [0.02, 10.82, 7.65], [-0.0, 7.37, 7.71], [-2.08, 7.53, 7.85], [0.47, 4.23, 9.52], [2.58, 4.14, 9.65], [-2.63, 7.4, 9.69], [-4.48, 7.29, 9.73], [3.28, 5.89, 10.4], [-0.02, 12.34, 10.46], [-0.0, 9.07, 10.51], [-2.1, 8.94, 10.6], [0.49, 5.65, 12.26], [2.58, 5.78, 12.34], [-2.62, 9.06, 12.4], [0.68, 2.59, 12.48], [-1.9, 10.6, 13.14], [-0.04, 10.72, 13.21], [-0.0, 7.41, 13.27], [-2.09, 7.54, 13.36], [0.49, 4.24, 15.0], [2.58, 4.11, 15.08], [-2.62, 7.42, 15.15], [-4.48, 7.3, 15.22], [3.26, 5.89, 15.88], [-0.04, 12.36, 15.96], [-0.0, 9.08, 16.02], [-2.09, 8.94, 16.1], [0.49, 5.65, 17.75], [2.58, 5.78, 17.83], [-2.62, 9.06, 17.89], [0.68, 2.59, 17.97], [-1.9, 10.6, 18.63], [-0.04, 10.72, 18.7], [-0.0, 7.41, 18.76], [-2.09, 7.54, 18.85], [0.49, 4.25, 20.49], [2.58, 4.12, 20.59], [-2.6, 7.45, 20.64], [-4.48, 7.32, 20.73], [3.25, 5.89, 21.44], [-0.07, 12.38, 21.41], [0.03, 9.02, 21.45], [-2.06, 8.98, 21.58], [0.45, 5.74, 23.27], [2.57, 5.84, 23.5], [-2.69, 9.0, 23.39], [0.65, 2.69, 23.39], [-1.85, 10.54, 24.16], [-0.13, 10.6, 23.78], [-0.41, 7.41, 24.28], [-2.5, 7.43, 24.19], [0.49, 12.28, 6.77], [-2.68, 5.78, 6.86], [2.42, 9.12, 7.29], [0.69, 9.18, 7.06], [-1.87, 4.04, 7.62], [0.02, 4.23, 7.65], [-0.0, 0.78, 7.71], [3.08, 7.53, 7.85], [0.47, 10.82, 9.52], [-2.58, 4.14, 9.65], [2.53, 7.4, 9.69], [0.69, 7.29, 9.73], [-1.88, 5.89, 10.4], [-0.02, 5.75, 10.46], [-0.0, 2.48, 10.51], [3.06, 8.94, 10.6], [0.49, 12.24, 12.26], [-2.58, 5.78, 12.34], [2.54, 9.06, 12.4], [0.68, 9.18, 12.48], [-1.9, 4.0, 13.14], [-0.04, 4.13, 13.21], [-0.0, 0.81, 13.27], [3.07, 7.54, 13.36], [0.49, 10.84, 15.0], [-2.58, 4.11, 15.08], [2.54, 7.42, 15.15], [0.68, 7.3, 15.22], [-1.9, 5.89, 15.88], [-0.04, 5.76, 15.96], [-0.0, 2.48, 16.02], [3.07, 8.94, 16.1], [0.49, 12.24, 17.75], [-2.58, 5.78, 17.83], [2.54, 9.06, 17.89], [0.68, 9.18, 17.97], [-1.9, 4.0, 18.63], [-0.04, 4.13, 18.7], [-0.0, 0.81, 18.76], [3.07, 7.54, 18.85], [0.48, 10.84, 20.5], [-2.58, 4.09, 20.57], [2.54, 7.42, 20.65], [0.69, 7.27, 20.68], [-1.88, 5.88, 21.29], [-0.04, 5.77, 21.45], [-0.05, 2.51, 21.48], [3.03, 8.93, 21.62], [0.49, 12.18, 23.22], [-2.6, 5.71, 23.2], [2.66, 8.99, 23.5], [0.73, 9.06, 23.51], [-1.88, 4.02, 24.08], [-0.06, 4.17, 24.16], [0.2, 0.86, 24.23], [3.2, 7.55, 24.52], [-0.64, 7.88, 44.37], [-3.78, 8.08, 43.4], [-1.29, 4.78, 43.47], [-1.17, 2.16, 42.29], [-3.8, 5.45, 42.25], [1.09, 9.14, 41.46], [3.7, 5.91, 41.4], [-2.24, 9.3, 40.59], [0.38, 5.93, 40.62], [-0.4, 2.78, 39.54], [-2.96, 6.07, 39.53], [1.95, 9.81, 38.59], [4.53, 6.52, 38.59], [-0.8, 10.34, 37.57], [1.78, 7.04, 37.57], [1.07, 3.86, 36.7], [-1.51, 7.16, 36.7], [-2.22, 3.98, 35.84], [0.36, 0.68, 35.84], [0.18, 11.09, 34.82], [2.76, 7.8, 34.82], [2.59, 5.03, 33.8], [0.01, 8.32, 33.8], [-0.7, 5.14, 32.93], [-3.28, 8.44, 32.93], [-3.99, 5.26, 32.06], [-1.41, 1.96, 32.06], [3.57, 5.79, 31.04], [0.99, 9.02, 31.0], [0.93, 6.28, 30.04], [-1.85, 9.6, 30.02], [-2.34, 6.38, 29.45], [0.0, 3.07, 29.24], [4.7, 6.36, 28.06], [1.92, 9.86, 28.37], [2.3, 7.46, 26.81], [-1.41, 10.29, 27.24], [-0.53, 7.68, 26.8], [0.94, 4.47, 26.4], [-2.78, 5.54, 26.3]], "largest_force_eV_per_A": 0.05}, "notes_on_the_results": {"warnings": ["RbPrSe₂'s bare levels, and so the dipole, are those of its partly filled plane, and may be far from a real surface's. So may the line-up, where the crystals hardly bond.", "The joined cell has rearranged, moving an atom of Rb in RbPrSe₂ by 1.8 Å, and another search could end elsewhere."]}, "run_times": ["structure search with the learned potential PET-MAD and D3 (152 atoms): 435 s on 16 vCPUs (AMD EPYC).", "r²SCAN+rVV10 potentials and edges of a bulk crystal in our DFT code, 2 runs (4 to 16 atoms): 6 to 9 s each on 16 vCPUs (AMD EPYC).", "HSE06 band edges of a bulk crystal in our DFT code (16 atoms): 14 s on 16 vCPUs (AMD EPYC).", "HSE06 band edges of a bulk crystal in our DFT code (4 atoms): 21 s on 16 vCPUs (AMD EPYC).", "r²SCAN+rVV10 relaxation of a slab in our DFT code, 3 runs (40 to 152 atoms): 47 to 333 s each on 16 vCPUs (AMD EPYC).", "r²SCAN+rVV10 single point of a slab in our DFT code, 3 runs (40 to 152 atoms): 39 to 459 s each on 16 vCPUs (AMD EPYC, Intel Xeon)."]}